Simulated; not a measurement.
{"formula": "RbEu4F10", "space_group": "I4/mmm", "property": "Bader charges", "method": {"name": "r²SCAN, with Bader's analysis of the density", "program": "our DFT code", "known_error": "In our tests on over 100 crystals, our DFT code's and VASP's mean charges of an element differed by 0.01 e in the median, and by about 0.3 e at most, in perchlorates, where our DFT code's match a calculation with all the electrons."}, "notes": ["Sites are numbered by element in the order of the structure's list, and are given only where an element's atoms differ by 0.05 e or more.", "A Bader charge is not an oxidation state: in a salt it's usually smaller, and in an alloy it also counts how the atoms share the space.", "Our own script averages the atoms' charges, and gives any maximum of the density on a bond between two like atoms of a non-metal or metalloid to those atoms.", "Electrons between the atoms, as in an electride, count as an atom's unless the density has a maximum there.", "The remaining notes are on the crystal's structure and ground state.", "r²SCAN puts Eu's filled 4f levels too high, which narrows the gap of a compound of divalent Eu or closes it, and its volume can be 5% too small.", "Without a U, r²SCAN can turn an insulating oxide or halide with moments into a metal.", "r²SCAN can choose the wrong magnetic order in a metal."], "caution": "The crystal's structure or ground state is in some doubt; see the notes after the results.", "values": {"mean_charges_e": {"Rb": 0.9, "Eu": 1.87, "F": -0.84}, "charges_of_unlike_sites_e": {"Eu1": 1.82, "Eu2": 1.91}, "mean_basin_volumes_Å3": {"Rb": 24.6, "Eu": 17.4, "F": 15.4}}, "structure": {"cell": {"a": 4.083, "c": 30.264}, "sites": [["Rb", "2a", 0, 0, 0], ["Eu", "4e", 0, 0, 0.201], ["Eu", "4e", 0, 0, 0.3978], ["F", "4d", 0, 0.5, 0.25], ["F", "8g", 0, 0.5, 0.0641], ["F", "8g", 0, 0.5, 0.1564]], "relaxed_in": "r²SCAN", "starting_structure": "a guess, made by putting other elements into another crystal's structure, and relaxing or resizing it with learned potentials"}, "ground_state": {"method": "r²SCAN", "program": "our DFT code", "energy_above_hull_meV_per_atom": 0, "magnetic_order": "ferromagnetic", "kind_of_order_is_decided_in_this_method": false}, "notes_on_the_results": {"notes": ["The remaining notes are on the crystal's structure and ground state.", "The magnetic order is undecided, since the lowest states are too close to rank with confidence.", "The ground state's Fermi level lies less than 0.1 eV below a gap of about 1.2 eV, with 1 hole between them for every 15 atoms."]}, "run_times": {"this_property": ["Our DFT code, r²SCAN single point with Bader charges (15 atoms, 400 k-points, spin-polarised): 40 s on 16 vCPUs (AMD EPYC)."]}}